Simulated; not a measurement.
{"series": "Local modes of Mg_Si–H_i(-1) across hosts", "what_changes": "the host", "about": "These values are gathered from the members' own records, and the series may have further members that aren't given here. A pair of members is compared in the methods that have both. The methods disagree on it if two put it in opposite orders, each by more than any stated margin, and it's otherwise too close to tell if one is within that margin. Signs are counted likewise. A percentage is null where the mean size is within the margin. Agreement between methods doesn't show that they're right.", "quantities": [{"quantity": "the harmonic wavenumber of the highest local vibrational mode of the defect's light atoms and their neighbours, in cm⁻¹", "methods_and_checks": ["Plane-wave PAW DFT in VASP, by finite displacements, in cells of 64 to 224 sites. Each method relaxes the defect itself, on one fixed lattice. A mode counts as local only outside the host's phonon bands, so a defect with none may still vibrate faster than one whose mode lies in a gap between them. Another method's value is for the mode that is highest in r²SCAN, though it may not be that method's own highest. It's r²SCAN's value times their ratio, which may be from a smaller cell or fewer k-points. A small v is a vacancy. For modes of H, r²SCAN passed a check against 43 measured lines, mostly stretches, in Si, Ge, III–V and II–VI compounds and oxides. Taking the anharmonic fundamental where one is given, it was 3.3% off on average and 12% at worst, and its changes between defects in one host were 15% off, with the right sign in all 61 that were over 3%. Ten of those stretches have only a harmonic value, which was 5% too high on average. With the same anharmonic shifts, HSE06 was about 4% off (mostly too high), PBEsol 6% (mostly too low) and RPBE 3%."], "members": [{"member": "4H-SiC", "note": "In r²SCAN it lies 227% above the host's phonon bands. The light atom with the largest share is H (94%), which is nearest to C at 1.09 Å and Mg at 1.73 Å.", "r²SCAN": 3131.0, "HSE06": 3139.0, "PBEsol": 2829.0, "RPBE": 2957.0}, {"member": "α-quartz SiO₂", "note": "In r²SCAN it lies 184% above the host's phonon bands. The light atom with the largest share is H (94%), which is nearest to O at 0.98 Å.", "r²SCAN": 3481.0, "HSE06": 3546.0, "RPBE": 3419.0}, {"member": "β-Si₃N₄", "note": "In r²SCAN it lies 162% above the host's phonon bands. The light atom with the largest share is H (94%), which is nearest to N at 1.04 Å.", "r²SCAN": 2942.0, "HSE06": 3011.0, "PBEsol": 2739.0, "RPBE": 2868.0}], "agreement": {"margin": 10.0, "all methods": {"on_each_member's_sign": {"agree": 3, "disagree": 0}, "on_each_pair's_order": {"agree": 3, "disagree": 0}}, "HSE06 against r²SCAN": {"on_each_member's_sign": {"agree": 3, "disagree": 0}, "on_each_pair's_order": {"agree": 3, "disagree": 0}, "mean_difference": 47.3, "mean_absolute_difference_as_percent_of_the_mean_size": 1.5, "mean_absolute_difference_in_changes_between_members_as_percent_of_their_mean_size": 11.3}, "RPBE against r²SCAN": {"on_each_member's_sign": {"agree": 3, "disagree": 0}, "on_each_pair's_order": {"agree": 3, "disagree": 0}, "mean_difference": -103.0, "mean_absolute_difference_as_percent_of_the_mean_size": 3.2, "mean_absolute_difference_in_changes_between_members_as_percent_of_their_mean_size": 20.8}, "PBEsol against r²SCAN": {"on_each_member's_sign": {"agree": 2, "disagree": 0}, "on_each_pair's_order": {"agree": 1, "disagree": 0}, "mean_difference": -252.0, "mean_absolute_difference_as_percent_of_the_mean_size": 8.3, "mean_absolute_difference_in_changes_between_members_as_percent_of_their_mean_size": 52.4}}}]}